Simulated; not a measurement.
{"material": "Fm-3m TaN(100) on I-42m Cu₂CdGeTe₄(001)", "family": "metals on semiconductors and insulators", "design": {"substrate": "Cu2CdGeTe4", "film": "TaN Fm-3m", "fit": 1}, "method": "One abrupt interface between two stoichiometric slabs in vacuum, at 0 K, with the film strained to the substrate. Indices are on the axes of each space group's standard setting. Each crystal was relaxed beforehand in r²SCAN+rVV10 in VASP. The learned potential PET-MAD ranked its faces and endings, and with D3 chose the arrangement, and but for magnetic metals and some other magnets set the film's thinning and inner displacements and each slab's far face, which DFT holds as they are. r²SCAN+rVV10 in our DFT code (PAW, 480 eV, dipole correction) relaxed up to 6 Å on each side of the interface, and the same atoms of each slab alone, for up to three pairs of endings. The values are those of the pair with the highest work of separation less the cost of its two cuts, which is the potential's less what the bare slabs gain in DFT. Band edges are those of the unstrained bulk crystals in HSE06, plus any spin–orbit shift from r²SCAN in VASP, lined up by the atoms' potentials in each slab's middle, and followed to the interface along any field there.", "check_against_measurements": {"summary": "The barriers were compared with published measurements on 249 pairs, whatever face was measured and with a pair's two barriers related by its measured gap, and were 0.45 eV off for electrons and 0.53 for holes (root mean square), with the largest misses on wide gaps. Their differences between two substrates under one metal beat predicting none, though for electrons only narrowly without the gaps of over 5 eV, but those between two metals on one substrate didn't: they were 0.44 eV off against 0.38, though 70% of those measured at 0.2 eV or more had the right sign. The works were compared with those of 62 pairs, mostly from liquid drops on ceramics or glass and then raised by 28% (the median by which the solid metals' calculated surface energies exceed their liquids' measured surface tensions), and were 0.76 J/m² too high on average, most of all on nitrides, SiC and diamond, and their differences were worse than predicting none (1.04 against 0.54 J/m²). The dipole is unchecked. Where two metals' barriers were calculated to differ by 0.65 eV or more, the measured difference was typically a third of that, so a ranking of metals is the calculation's, and may not hold in real contacts. The 25 electron barriers that were calculated at 0.6 eV or less, with 1.5 eV or more for holes, were 0.5 eV too low on average. About a fifth of the library was added after this comparison: most of its magnets, ordered alloys and semimetals, every crystal of over 24 atoms, and those with Pr, Nd or a noble gas. Eleven electron barriers with those metals, seven of them Cr's, were then 0.77 eV off, or 0.43 without Cr on BN, which was 2.2 eV too low. Three more were stopped unfinished.", "properties": {"electron barrier": {"bar": "missed, with an error in a change of substrate of 0.63 eV, against a bar of 0.40 and 1.31 for predicting no change", "least_change_taken_as_resolved": "0.65 eV"}, "hole barrier": {"bar": "missed, with an error in a change of substrate of 0.80 eV, against a bar of 0.40 and 1.71 for predicting no change", "least_change_taken_as_resolved": "0.8 eV"}}, "failed": {"a barrier's change between two metals on one substrate": "an error of 0.44 eV, against a bar of 0.40 and 0.38 for predicting no change", "work of separation": "an error in a change of 1.04 J/m², against a bar of 0.45 and 0.54 for predicting no change"}}, "warnings": ["Spin–orbit coupling may close or invert Cu₂CdGeTe₄'s gap, which these edges don't allow for, so they may be out by a few tenths of an eV.", "Nothing tests how far the two crystals would react in time, or whether this interface could be grown. Other faces, endings or oxygen contents can give very different values."], "caution": "Some of these results are doubtful; see the notes after them.", "substrate": {"formula": "Cu2CdGeTe4", "space_group": "I-42m", "lattice_lengths_A": [6.153, 6.153, 11.938], "face": "(001)", "cells_in_the_ending": 1, "outer_planes_before_relaxing": "Cu, Te₂ at 1.3 Å, CdGe at 3.0 Å (the cut goes through a plane of Cu₂, and leaves it partly filled, with Cu)", "on_the_relaxed_bare_face": "each element's outermost atom lies at a depth of 0.0 Å for Cu, 0.1 Å for Te, 1.6 Å for Cd and 1.8 Å for Ge", "hse06_gap_eV": 0.53, "r2scan_rvv10_gap_without_spin_orbit_coupling_eV": 0.16, "spin_orbit_coupling_included": true, "bare_ionisation_energy_eV": 4.84, "bare_electron_affinity_eV": 4.32}, "film": {"formula": "TaN", "space_group": "Fm-3m", "lattice_lengths_A": [4.389, 4.389, 4.389], "face": "(100)", "cells_in_the_ending": 1, "outer_planes_before_relaxing": "TaN, TaN at 2.2 Å", "on_the_relaxed_bare_face": "each element's outermost atom lies at a depth of 0.0 Å for N and 0.4 Å for Ta", "note": "The lattice lengths are the unstrained crystal's, and the bare levels the strained film's.", "bare_work_function_eV": 3.06}, "fit": "4 cells of TaN(100) on 1 of Cu₂CdGeTe₄(001), with [01-1] along [100], in 37.9 Å² and 80 atoms; the film is strained by −0.9% and −0.9% in the plane and +0.7% along its normal", "values": {"electron_barrier_eV": 0.13, "hole_barrier_eV": 0.4, "work_of_separation_J_per_m2": 1.05, "shortest_distance_across_A": 2.02, "interface_dipole_eV": -1.39}, "standard_errors": {"electron_barrier_eV": 0.2, "hole_barrier_eV": 0.2, "interface_dipole_eV": 0.2}, "definitions": {"electron_barrier_eV": "The substrate's conduction edge less the Fermi level.", "hole_barrier_eV": "The Fermi level less the substrate's valence edge.", "work_of_separation_J_per_m2": "The energy to part the interface into two relaxed slabs, with the film still strained.", "shortest_distance_across_A": "The shortest distance between an atom of the substrate and one of the film.", "interface_dipole_eV": "How far joining raises the film's levels against the substrate's, from where a common vacuum level puts them.", "standard_errors": "Rough allowances for tied endings, a field in a slab, charge in r²SCAN's bands or a semimetal's gap on the k-mesh. They aren't statistical, and leave out the method's own error."}, "search": ["the learned potential PET-MAD, with D3's dispersion, relaxed 32 placings, and has a work of separation of 1.01 J/m² for this one", "Cu₂CdGeTe₄ ends, before relaxing and in one cell of its face, in Cu, Te₂ at 1.3 Å, CdGe at 3.0 Å (the cut goes through a plane of Cu₂, and leaves it partly filled, with Cu)", "TaN ends, before relaxing and in one cell of its face, in TaN, TaN at 2.2 Å"], "other_endings": [], "bonding": "shortest distance across 2.02 Å (N–Cu, the film's atom first); contacts within 1.17 times their covalent radii and 0.7 Å of both atoms' shortest: N–Cu 2.6 per nm² at 2.02 Å, Ta–Te 5.3 per nm² at 2.94–2.96 Å", "structure": {"cell_A": [[6.153, 0.0, 0.0], [0.0, 6.153, 0.0], [0.0, 0.0, 50.4]], "symbols": "Cu Te Te Cd Ge Te Te Cu Cu Te Te Cd Ge Te Te Cu Cu Te Te Cd Ge Te Te Cu Cu Te Te Cd Ge Te Te Cu Ta N Ta N Ta N Ta N Ta N Ta N Ta N Ta N Ta N Ta N Ta N Ta N Ta N Ta N Ta N Ta N Ta N Ta N Ta N Ta N Ta N Ta N Ta N Ta N", "substrate_atoms": 32, "positions_from_the_learned_potential_A": [[3.08, 0.03, 7.44], [1.26, 4.59, 7.49], [4.93, 1.58, 7.48], [3.07, 3.07, 9.06], [6.15, 6.15, 9.17], [4.67, 4.69, 10.78], [1.47, 1.46, 10.78], [0.0, 3.08, 12.12], [3.08, 0.0, 12.12], [4.53, 1.63, 13.46], [1.63, 4.53, 13.46], [0.0, 0.0, 15.1], [3.08, 3.08, 15.1], [1.63, 1.63, 16.75], [4.53, 4.53, 16.75], [3.08, 0.0, 18.09], [0.0, 3.08, 18.09], [1.45, 4.7, 19.43], [4.7, 1.45, 19.43], [3.08, 3.08, 21.07], [0.0, 0.0, 21.07], [4.7, 4.7, 22.71], [1.45, 1.45, 22.71], [0.0, 3.08, 24.05], [3.08, 0.0, 24.05], [4.55, 1.61, 25.41], [1.65, 4.5, 25.39], [0.03, 6.09, 26.98], [3.12, 3.09, 27.1], [1.47, 1.67, 28.71], [4.23, 4.98, 28.71], [5.96, 3.36, 29.49], [6.08, 3.19, 42.59], [4.55, 4.73, 42.96], [4.57, 4.74, 40.66], [6.11, 3.21, 40.4], [6.07, 3.2, 38.17], [4.53, 4.73, 38.4], [4.5, 4.81, 36.18], [6.03, 3.28, 35.89], [6.03, 3.27, 33.69], [4.49, 4.81, 33.93], [4.55, 4.75, 31.62], [6.13, 3.17, 31.5], [3.01, 3.19, 42.59], [1.47, 4.73, 42.96], [1.5, 4.74, 40.66], [3.04, 3.21, 40.4], [2.99, 3.2, 38.17], [1.45, 4.73, 38.4], [1.55, 4.68, 36.18], [3.1, 3.13, 35.9], [3.08, 3.15, 33.69], [1.55, 4.67, 33.95], [1.52, 4.75, 31.72], [3.05, 3.18, 31.48], [6.08, 0.11, 42.59], [4.55, 1.65, 42.96], [4.57, 1.67, 40.66], [6.11, 0.13, 40.4], [6.07, 0.12, 38.17], [4.53, 1.65, 38.4], [4.63, 1.6, 36.18], [0.02, 0.05, 35.89], [6.15, 0.06, 33.68], [4.63, 1.6, 33.94], [4.57, 1.59, 31.71], [6.14, 0.11, 31.44], [3.01, 0.11, 42.59], [1.47, 1.65, 42.96], [1.5, 1.67, 40.66], [3.04, 0.13, 40.4], [2.99, 0.12, 38.17], [1.45, 1.65, 38.4], [1.42, 1.73, 36.17], [2.95, 0.2, 35.9], [2.96, 0.19, 33.7], [1.4, 1.74, 33.93], [1.55, 1.62, 31.65], [3.04, 0.1, 31.46]], "relaxed_positions_A": [[3.08, 0.03, 7.44], [1.26, 4.59, 7.49], [4.93, 1.58, 7.48], [3.07, 3.07, 9.06], [6.15, 6.15, 9.17], [4.67, 4.69, 10.78], [1.47, 1.46, 10.78], [0.0, 3.08, 12.12], [3.08, 0.0, 12.12], [4.53, 1.63, 13.46], [1.63, 4.53, 13.46], [0.0, 0.0, 15.1], [3.08, 3.08, 15.1], [1.63, 1.63, 16.75], [4.53, 4.53, 16.75], [3.08, 0.0, 18.09], [0.0, 3.08, 18.09], [1.45, 4.7, 19.43], [4.7, 1.45, 19.43], [3.08, 3.08, 21.07], [0.0, 0.0, 21.07], [4.7, 4.7, 22.71], [1.45, 1.45, 22.71], [0.0, 3.08, 24.05], [3.08, 0.0, 24.05], [4.53, 1.63, 25.39], [1.67, 4.47, 25.41], [0.01, 6.07, 26.91], [3.12, 3.09, 27.2], [1.3, 1.72, 28.74], [4.2, 5.11, 28.73], [5.84, 3.42, 29.54], [6.02, 3.27, 42.62], [4.48, 4.81, 42.99], [4.51, 4.83, 40.69], [6.05, 3.29, 40.43], [6.01, 3.28, 38.2], [4.46, 4.81, 38.43], [4.4, 4.9, 36.21], [5.94, 3.36, 35.96], [5.93, 3.36, 33.73], [4.4, 4.9, 33.95], [4.43, 4.78, 31.67], [6.05, 3.25, 31.54], [2.94, 3.27, 42.62], [1.41, 4.81, 42.99], [1.43, 4.83, 40.69], [2.97, 3.29, 40.43], [2.93, 3.28, 38.2], [1.39, 4.81, 38.43], [1.49, 4.72, 36.22], [3.02, 3.2, 35.95], [3.01, 3.22, 33.7], [1.47, 4.74, 33.94], [1.41, 4.87, 31.79], [2.92, 3.28, 31.45], [6.02, 0.19, 42.62], [4.48, 1.73, 42.99], [4.51, 1.75, 40.69], [6.05, 0.21, 40.43], [6.01, 0.2, 38.2], [4.46, 1.74, 38.43], [4.56, 1.66, 36.21], [-0.05, 0.12, 35.98], [6.09, 0.12, 33.75], [4.55, 1.68, 33.92], [4.45, 1.7, 31.76], [6.0, 0.22, 31.57], [2.94, 0.19, 42.62], [1.41, 1.73, 42.99], [1.43, 1.75, 40.69], [2.97, 0.21, 40.43], [2.93, 0.2, 38.2], [1.39, 1.74, 38.43], [1.32, 1.82, 36.2], [2.86, 0.28, 35.97], [2.86, 0.27, 33.73], [1.32, 1.81, 33.93], [1.49, 1.73, 31.67], [2.96, 0.18, 31.49]], "largest_force_eV_per_A": 0.074}, "notes_on_the_results": {"known_limit": "Against measurements of liquid metals on crystals with a gap, this method's works of separation did worse than predicting no change. They are those of ideal, clean faces, and can be many times the measured ones, above all on diamond, SiC and nitrides. Our DFT code often warns that a k-mesh, which is shifted off Γ, lacks the crystal's symmetry. For 107 bulk crystals with that warning, the HSE06 gaps were within 0.1 eV of VASP's. Its effect on the slabs is untested. ", "warnings": ["Cu₂CdGeTe₄'s bare levels, and so the dipole, are those of its partly filled plane, and may be far from a real surface's. So may the line-up, where the crystals hardly bond.", "The Fermi level has reached r²SCAN's own conduction band, whose carriers hold it back, so the barriers are less sure. The edges are read just behind the relaxed atoms.", "Alone, the slab of Cu₂CdGeTe₄ has rearranged, moving an atom of Cu by 1.3 Å. Its bare levels are that slab's, and the work is measured against it."]}, "run_times": ["structure search with the learned potential PET-MAD and D3 (80 atoms): 153 s on 16 vCPUs (AMD EPYC).", "r²SCAN+rVV10 potentials and edges of a bulk crystal in our DFT code (8 atoms): 7 s on 16 vCPUs (AMD EPYC).", "HSE06 band edges of a bulk crystal in our DFT code (8 atoms): 37 s on 16 vCPUs (AMD EPYC).", "r²SCAN+rVV10 relaxation of a slab in our DFT code, 3 runs (32 to 80 atoms): 52 to 923 s each on 16 vCPUs (Intel Xeon).", "r²SCAN+rVV10 single point of a slab in our DFT code, 3 runs (32 to 80 atoms): 56 to 250 s each on 16 vCPUs (Intel Xeon)."]}